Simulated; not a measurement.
{"title": "Diffusion of Ti through ZrSi₂, as an interstitial", "series": ["Guests in ZrSi₂, between the sites", "Ti in silicides, between the sites"], "method": "Plane-wave PAW DFT in our DFT code, in a neutral periodic cell of the ideal crystal, of fixed size, at 0 K, with no zero-point energy or spin–orbit coupling. The learned potential PET-MAD-S 1.6 proposed starting structures, and gives none of the values. r²SCAN relaxed them with quicker settings: a 2×2×2 k-mesh, a smearing of 0.2 eV, coarser grids, larger cores for a host's late metals, and plane waves that fade out around 390 eV. r²SCAN's energies are single points at those structures, on a 5×5×5 mesh (interpolated from a coarser one) with that cutoff at 390 eV and a search for lower electronic and magnetic states, and are extrapolated from a smearing of 0.1 eV to none. PBEsol, RPBE and optB86b-vdW gave single points on the coarse mesh, with spin only where r²SCAN has moments and with those structures stretched to each one's own lattice, and take r²SCAN's correction for the mesh.", "search": "The potential found 23 forms and tried 110 paths between them. r²SCAN then made 32 relaxations, screened the saddles that could matter by single points, and made 15 climbing-image elastic bands, from bent starts. No saddle's vibrations were calculated. The search lets the guest push out a host atom that stays near, but adds no other defect to the ideal crystal. This is diffusion through the perfect lattice, while in a real film grain boundaries are often much faster.", "definitions": "The migration barrier is the highest saddle of the lowest path found on which the guest can travel without end, over the defect's lowest form. The highest saddle over the guest's own element is the solution energy plus the barrier. The guest comes from hexagonal close-packed Ti. A relaxation volume is by how much the defect would swell the crystal at a fixed shape (which the bulk modulus also assumes), and directions are on the conventional cell's three axes.", "known_errors": "Interstitials' barriers in compounds haven't been checked against measurements. In tests, a final mesh 1.6 times as dense moved 9 barriers by 0.01 eV on average (0.4% of their size, and 0.03 eV at most), and 21 vacancies' formation energies by 0.03 eV on average (1.4% of their size, and 0.13 eV at most). Cells of twice the size moved 14 barriers by 0.09 eV on average (3.0% of their size, and 0.39 eV at most), and 12 vacancies' formation energies by 0.07 eV on average (2.3% of their size, and 0.29 eV at most). VASP in our DFT code's place moved 7 barriers by 0.01 eV on average (0.3% of their size, and 0.02 eV at most), and 4 vacancies' formation energies by 0.01 eV on average (0.3% of their size, and 0.02 eV at most). The search can miss a lower path or form. Of 53 routes that a test searched again, twice as hard and with other potentials, 4 ended with a saddle or a resting form over 0.1 eV lower, and 2 with one that much higher, by up to 23% of the barrier. ", "host": {"name": "ZrSi₂", "structure": "ZrSi₂ type (C49)", "space_group": "Cmcm (63)", "r²SCAN lattice constants, Å": [3.688, 14.868, 3.666], "r²SCAN bulk modulus, GPa": 133, "supercell": "120 sites, at least 13.93 Å from their images", "formation energy, eV per atom": {"r²SCAN": -0.66, "PBEsol": -0.76, "RPBE": -0.63, "optB86b-vdW": -0.67}, "r²SCAN mean Bader charges, e": {"Zr": 1.44, "Si": -0.72}, "r²SCAN chemical potentials, in eV from the pure elements'": {"Zr-rich (where Si vacancies cost nothing)": {"Zr": -0.4, "Si": -0.79}, "Si-rich": {"Zr": -1.99, "Si": 0.0}}}, "values": {"migration barrier, eV": {"r²SCAN": 1.91, "PBEsol": 1.75, "RPBE": 1.8, "optB86b-vdW": 1.9}, "solution energy, eV": {"r²SCAN": 1.58, "PBEsol": 1.78, "RPBE": 1.64, "optB86b-vdW": 1.65}, "highest saddle over the guest's own element, eV": {"r²SCAN": 3.49, "PBEsol": 3.54, "RPBE": 3.44, "optB86b-vdW": 3.54}, "directions": "That barrier is for travel along [1 0 0] or any equivalent.", "migration barrier within the (0 1 0) plane or any equivalent, eV": {"r²SCAN": 2.05, "PBEsol": 1.86, "RPBE": 1.88, "optB86b-vdW": 2.01}, "migration barrier in all three dimensions (an upper bound), eV": {"r²SCAN": 4.54, "PBEsol": 4.38, "RPBE": 4.15, "optB86b-vdW": 4.25}, "agreement": "r²SCAN, PBEsol, RPBE and optB86b-vdW put the migration barrier from 1.75 to 1.91 eV, a spread of 8% of r²SCAN's value."}, "rates": {"about": "Each is log₁₀ of a rate in s⁻¹, as ν exp(−E/kT) with that functional's energy. ν is 5.6 THz, the frequency in a sine-shaped well of the limiting hop's r²SCAN height, length and mass. That leaves out the entropy and the number of equivalent hops, which can add two or more decades, and an error of 0.1 eV is 0.75 decades at 400 °C.", "one interstitial's passages over the highest saddle": {"100 °C": {"r²SCAN": -13.0, "PBEsol": -10.9, "RPBE": -11.6, "optB86b-vdW": -12.9}, "400 °C": {"r²SCAN": -1.5, "PBEsol": -0.4, "RPBE": -0.7, "optB86b-vdW": -1.5}, "800 °C": {"r²SCAN": 3.8, "PBEsol": 4.5, "RPBE": 4.3, "optB86b-vdW": 3.8}}}, "the lowest form, in r²SCAN": {"form": "The guest lies off the sites, 2.0 Å from the nearest.", "guest's nearest atoms' distances, Å": {"Si": [2.33, 2.33, 2.34, 2.34, 2.39], "Zr": [2.85, 2.95, 2.95, 2.95, 2.95]}, "guest's Bader charge, e": 0.9, "guest's Bader volume, Å³": 9.7, "guest's moment, μB": 0.0, "relaxation volume, Å³": 24.0, "atoms around the guest (x y z from it, Å)": "Si 0.00 0.88 -2.16; Si 0.00 0.88 2.16; Si -2.18 0.86 0.00; Si 2.18 0.86 0.00; Si 0.00 -2.39 0.00; Zr 0.00 2.85 0.00; Zr -1.86 -1.33 -1.87; Zr -1.86 -1.33 1.87; Zr 1.86 -1.33 -1.87; Zr 1.86 -1.33 1.87"}, "the highest saddle, in r²SCAN": {"on a hop in which": "an atom of Si moves 2.07 Å and the guest moves 1.9 Å", "guest's nearest atoms' distances, Å": {"Si": [2.42, 2.44, 2.59, 2.71, 2.86], "Zr": [2.68, 2.73, 3.02]}, "guest's Bader charge, e": 0.99, "guest's Bader volume, Å³": 11.2, "guest's moment, μB": 0.0, "relaxation volume, Å³": 19.1, "atoms around the guest (x y z from it, Å)": "Si -0.53 1.44 1.88; Si 1.37 0.60 -1.93; Si 1.58 0.51 1.99; Zr -0.57 -1.77 -1.94; Si 1.20 -2.43 0.08; Zr -0.57 -1.65 2.11; Si -2.26 0.44 -1.68; Zr 1.32 2.72 0.12; Si 3.14 0.51 0.06; Si -2.58 0.39 1.86; Si -2.30 -2.32 0.08"}, "path": {"about": "Energies here are r²SCAN's with the quicker settings, over form A, which is the lowest with the final ones. These hops can be repeated without end, and each round advances the guest by 3.69 Å along [1 0 0] on average.", "forms": {"A": {"energy, eV": 0.0, "form": "The guest lies off the sites, 2.0 Å from the nearest."}, "B": {"energy, eV": 1.77, "form": "The guest is on a site of Si, 0.39 Å from its centre. An atom of Si (2.4 Å from the guest) lies off the sites, 2.28 Å from an atom of Si."}}, "hops": [{"from": "A", "to": "B", "in which": "an atom of Si moves 2.07 Å and the guest moves 1.9 Å", "top, eV": 1.88}, {"from": "B", "to": "A", "in which": "an atom of Si moves 2.07 Å and the guest moves 1.9 Å", "top, eV": 1.88}]}, "run_times": ["r²SCAN relaxation of the perfect supercell, in our DFT code (120 atoms): 83 s on 16 vCPUs (AMD EPYC).", "r²SCAN single points at the full cutoff, on the fine mesh with a search for lower electronic states, and on the coarse mesh, in our DFT code, 5 runs (120 to 121 atoms): 27 to 38 s each on one H100.", "single points in PBEsol, RPBE, optB86b-vdW, in our DFT code, 2 runs (120 to 121 atoms): 9 to 24 s each on one H100.", "relaxations of a reference crystal or molecule in each functional, in our DFT code, 8 runs (2 to 8 atoms): 5 to 55 s each on 8 vCPUs (AMD EPYC).", "a search for forms and paths with the learned potential PET-MAD-S 1.6, which only proposes structures (121 atoms): 1,481 s on 8 vCPUs (AMD EPYC).", "a stretch of the search for the lowest path, which is many r²SCAN relaxations and elastic bands, in our DFT code (121 atoms): 507 s on one H100."]}